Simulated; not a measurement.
{"title": "Diffusion of Sn through CsCl-type RuSi, as an interstitial", "series": ["Guests in CsCl-type RuSi, between the sites", "Sn in silicides, between the sites"], "method": "Plane-wave PAW DFT in our DFT code, in a neutral periodic cell of the ideal crystal, of fixed size, at 0 K, with no zero-point energy or spin–orbit coupling. The learned potential PET-OMat-S 1.0 proposed starting structures, and gives none of the values. r²SCAN relaxed them with quicker settings: a 2×2×2 k-mesh, a smearing of 0.2 eV, coarser grids, larger cores for a host's late metals, and plane waves that fade out around 390 eV. r²SCAN's energies are single points at those structures, on a 6×6×6 mesh (interpolated from a coarser one) with that cutoff at 450 eV and a search for lower electronic and magnetic states, and are extrapolated from a smearing of 0.1 eV to none. PBEsol, RPBE and optB86b-vdW gave single points on the coarse mesh, with spin only where r²SCAN has moments and with those structures stretched to each one's own lattice, and take r²SCAN's correction for the mesh.", "search": "The potential found 11 forms and tried 116 paths between them. r²SCAN then made 34 relaxations, screened the saddles that could matter by single points, and made 25 climbing-image elastic bands, from bent starts. No saddle's vibrations were calculated. The search lets the guest push out a host atom that stays near, but adds no other defect to the ideal crystal. This is diffusion through the perfect lattice, while in a real film grain boundaries are often much faster.", "definitions": "The migration barrier is the highest saddle of the lowest path found on which the guest can travel without end, over the defect's lowest form. The highest saddle over the guest's own element is the solution energy plus the barrier. The guest comes from white (β) Sn. A relaxation volume is by how much the defect would swell a free crystal, and directions are on the conventional cell's three axes.", "known_errors": "Interstitials' barriers in compounds haven't been checked against measurements. In tests, a final mesh 1.6 times as dense moved 9 barriers by 0.01 eV on average (0.4% of their size, and 0.03 eV at most), and 21 vacancies' formation energies by 0.03 eV on average (1.4% of their size, and 0.13 eV at most). Cells of twice the size moved 14 barriers by 0.09 eV on average (3.0% of their size, and 0.39 eV at most), and 12 vacancies' formation energies by 0.07 eV on average (2.3% of their size, and 0.29 eV at most). VASP in our DFT code's place moved 7 barriers by 0.01 eV on average (0.3% of their size, and 0.02 eV at most), and 4 vacancies' formation energies by 0.01 eV on average (0.3% of their size, and 0.02 eV at most). The search can miss a lower path or form. Of 53 routes that a test searched again, twice as hard and with other potentials, 4 ended with a saddle or a resting form over 0.1 eV lower, and 2 with one that much higher, by up to 23% of the barrier. ", "host": {"name": "CsCl-type RuSi", "structure": "CsCl type", "space_group": "Pm-3m (221)", "r²SCAN lattice constants, Å": [2.914, 2.914, 2.914], "r²SCAN bulk modulus, GPa": 279, "supercell": "108 sites, at least 12.36 Å from their images", "formation energy, eV per atom": {"r²SCAN": -0.65, "PBEsol": -0.71, "RPBE": -0.6, "optB86b-vdW": -0.59}, "r²SCAN mean Bader charges, e": {"Ru": -0.78, "Si": 0.78}, "r²SCAN chemical potentials, in eV from the pure elements'": {"Si-rich": {"Ru": -1.3, "Si": 0.0}}}, "values": {"migration barrier, eV": {"r²SCAN": 3.18, "PBEsol": 2.94, "RPBE": 2.81, "optB86b-vdW": 2.78}, "solution energy, eV": {"r²SCAN": 8.49, "PBEsol": 8.33, "RPBE": 7.82, "optB86b-vdW": 7.88}, "highest saddle over the guest's own element, eV": {"r²SCAN": 11.68, "PBEsol": 11.28, "RPBE": 10.62, "optB86b-vdW": 10.66}, "directions": "That barrier is for travel in all three dimensions.", "agreement": "r²SCAN, PBEsol, RPBE and optB86b-vdW put the migration barrier from 2.78 to 3.18 eV, a spread of 13% of r²SCAN's value."}, "rates": {"about": "Each is log₁₀ of a rate in s⁻¹, as ν exp(−E/kT) with that functional's energy. ν is 3.1 THz, the frequency in a sine-shaped well of the limiting hop's r²SCAN height, length and mass. That leaves out the entropy and the number of equivalent hops, which can add two or more decades, and an error of 0.1 eV is 0.75 decades at 400 °C.", "one interstitial's passages over the highest saddle": {"100 °C": {"r²SCAN": -30.5, "PBEsol": -27.2, "RPBE": -25.4, "optB86b-vdW": -25.0}, "400 °C": {"r²SCAN": -11.3, "PBEsol": -9.5, "RPBE": -8.5, "optB86b-vdW": -8.3}, "800 °C": {"r²SCAN": -2.5, "PBEsol": -1.3, "RPBE": -0.7, "optB86b-vdW": -0.6}}}, "the lowest form, in r²SCAN": {"form": "The guest is on a site of Si, 0.13 Å from its centre. An atom of Si (2.8 Å from the guest) lies off the sites, 2.12 Å from an atom of Si.", "guest's nearest atoms' distances, Å": {"Ru": [2.64, 2.64, 2.64, 2.64, 2.67, 2.67, 2.68, 2.68], "Si": [2.77, 2.82, 3.01, 3.01, 3.03, 3.04, 3.04]}, "guest's moment, μB": 0.0, "relaxation volume, Å³": 33.0, "atoms around the guest (x y z from it, Å)": "Ru 1.60 -1.56 1.40; Ru 1.60 1.56 1.40; Ru -1.42 -1.53 -1.62; Ru -1.42 1.53 -1.62; Ru 1.56 -1.50 -1.57; Ru 1.56 1.50 -1.57; Ru -1.40 1.90 1.26; Ru -1.40 -1.90 1.26; Si -1.40 0.00 2.39; Si -2.82 0.00 -0.04; Si 0.05 0.00 -3.01; Si 0.67 0.00 2.94; Si 3.03 0.00 -0.10; Si 0.12 -3.03 -0.14; Si 0.12 3.03 -0.14"}, "the highest saddle, in r²SCAN": {"on a hop in which": "the guest moves 3.08 Å, an atom of Si moves 2.86 Å and an atom of Si moves 2.73 Å", "guest's nearest atoms' distances, Å": {"Si": [2.31, 2.33, 2.99, 2.99], "Ru": [2.39, 2.45, 2.45, 2.53]}, "guest's Bader charge, e": 0.24, "guest's Bader volume, Å³": 14.3, "guest's moment, μB": 0.0, "relaxation volume, Å³": 38.5, "atoms around the guest (x y z from it, Å)": "Si -0.22 -2.29 -0.20; Si -0.24 2.31 -0.22; Ru 1.69 0.13 1.69; Ru 1.44 0.14 -1.98; Ru -2.00 0.14 1.42; Ru -1.81 0.14 -1.77; Si 2.72 -1.22 -0.18; Si -0.19 -1.22 2.73; Si 2.70 1.48 -0.17; Si -0.18 1.48 2.71; Ru 1.37 -2.79 1.38; Si -0.20 -1.30 -3.14; Si -3.17 -1.31 -0.19"}, "path": {"about": "Energies here are r²SCAN's with the quicker settings, over form A, which is the lowest with the final ones. These hops can be repeated without end, and each round advances the guest by 2.06 Å along [1 0 -1] on average.", "forms": {"A": {"energy, eV": 0.0, "form": "The guest is on a site of Si, 0.13 Å from its centre. An atom of Si (2.8 Å from the guest) lies off the sites, 2.12 Å from an atom of Si."}, "B": {"energy, eV": 0.48, "form": "The guest is on a site of Si, 0.12 Å from its centre. Empty or shared site: Si (2.8 Å from the guest). An atom of Si (2.7 Å from the guest) lies off the sites, 2.14 Å from an atom of Si. An atom of Si (3.4 Å from the guest) lies off the sites, 2.14 Å from an atom of Si."}, "C": {"energy, eV": 0.99, "form": "The guest is on a site of Si, 0.08 Å from its centre. An atom of Si (4.6 Å from the guest) lies off the sites, 2.11 Å from an atom of Si."}}, "hops": [{"from": "A", "to": "B", "in which": "the guest moves 3.08 Å, an atom of Si moves 2.86 Å and an atom of Si moves 2.73 Å", "top, eV": 3.24}, {"from": "B", "to": "C", "in which": "an atom of Si moves 1.16 Å", "top, eV": 1.07}, {"from": "C", "to": "A", "in which": "an atom of Si moves 1.41 Å and an atom of Si moves 1.24 Å", "top, eV": 1.13}, {"from": "A", "to": "A", "in which": "an atom of Si moves 1.43 Å", "top, eV": 0.42}, {"from": "A", "to": "A", "in which": "an atom of Si moves 1.04 Å and an atom of Si moves 1.04 Å", "top, eV": 0.25}]}, "run_times": ["r²SCAN relaxation of the perfect supercell, in our DFT code (108 atoms): 90 s on 16 vCPUs (Intel Xeon).", "r²SCAN single points at the full cutoff, on the fine mesh with a search for lower electronic states, and on the coarse mesh, in our DFT code, 4 runs (108 to 109 atoms): 39 to 49 s each on one H100.", "single points in PBEsol, RPBE, optB86b-vdW, in our DFT code, 2 runs (108 to 109 atoms): 11 to 19 s each on one H100.", "relaxations of a reference crystal or molecule in each functional, in our DFT code, 8 runs (2 to 8 atoms): 6 to 54 s each on 8 vCPUs (AMD EPYC).", "a search for forms and paths with the learned potential PET-OMat-S 1.0, which only proposes structures, 2 runs (109 atoms): 2,957 to 4,507 s each on 8 vCPUs (AMD EPYC).", "a stretch of the search for the lowest path, which is many r²SCAN relaxations and elastic bands, in our DFT code (109 atoms): 828 s on one H100."]}